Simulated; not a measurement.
{"formula": "KRaLaWO6", "space_group": "F-43m", "property": "band gap", "method": {"name": "HSE06, without phonons or spin–orbit coupling, but for the values that name the coupling", "program": "dft", "known_error": "In our tests on 25 oxides of early transition metals to which it gave 2 to 4 eV, HSE06 missed the measured gap, mostly an edge of absorption, by 0.4 eV on average, and was usually too wide."}, "notes": ["The change that spin–orbit coupling makes to the gap is from HSE06 made self-consistent with it.", "The remaining notes are on the crystal's structure and ground state.", "Nearly all the compounds of Ra from which the hull is built are copies of like elements' compounds, so a missing competing phase is likelier than usual."], "structure": {"cell": {"a": 8.628}, "sites": [["K", "4a", 0, 0, 0], ["Ra", "4b", 0.5, 0.5, 0.5], ["La", "4c", 0.25, 0.25, 0.25], ["W", "4d", 0.75, 0.75, 0.75], ["O", "24g", 0.5265, 0.25, 0.25]], "relaxed_in": "r²SCAN", "starting_structure": "a guess, made by putting other elements into another crystal's structure, with its cell estimated from like compounds, by learned potentials and a fit to DFT's volumes"}, "values": {"band_gap_eV": 3.92, "gap_type": "indirect, but nearly direct", "valence_top_at": "Γ", "conduction_bottom_at": "X", "least_direct_gap_eV": 3.95, "least_direct_gap_at": "X", "band_gap_with_spin_orbit_eV": 3.91, "least_direct_gap_with_spin_orbit_eV": 3.94}, "ground_state": {"method": "r²SCAN", "program": "dft", "energy_above_hull_meV_per_atom": 14, "band_gap_eV": 2.98, "band_gap_with_spin_orbit_eV": 2.97, "magnetic_order": "none"}, "run_times": {"this_property": ["HSE06 single point (10 atoms, 4×4×4 k-mesh): 20 s on 16 vCPUs (Intel Xeon).", "HSE06 single point with band energies (10 atoms, 3×3×3 k-mesh, bands at 1 k-point): 10 s on 16 vCPUs (Intel Xeon).", "HSE06+SOC single point with band energies (10 atoms, 3×3×3 k-mesh, bands at 1 k-point): 93 s on 32 vCPUs (Intel Xeon).", "Together these used 58 vCPU-minutes."]}}